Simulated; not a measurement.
{"property": "how strain changes a point defect's energies", "host": "β-Ga2O3", "formula": "Ga2O3", "defect": "Cl on a site of O", "symbol": "Cl_O", "method": "Plane-wave PAW DFT, in a supercell of 170 sites with one k-point away from Γ, Gaussian smearing of 0.01 eV and no symmetry, at 0 K and without vibrations, dispersion or spin–orbit coupling. Each charge starts from its own lowest site, structure and spin, which a search of many sites, rebonded shapes and random moves had found in r²SCAN and HSE06, without strain and with an older build. HSE06 relaxed the atoms to 0.005 eV/Å without strain, and to 0.01 at each strain of the series. DD-r²SCAN and r²SCAN each moved the atoms again, without strain. Each method has its own lattice and elastic constants, and its cutoff's middle is 510 eV in HSE06, 570 eV in DD-r²SCAN and 570 eV in r²SCAN. DD-r²SCAN is a dielectric-dependent global hybrid on r²SCAN, whose 26.5% of exact exchange is the inverse of r²SCAN's optical permittivity. G₀W₀ gives only the slope of the host's gap, on r²SCAN's orbitals and lattice and among 4×2×2 k-points, and warned that its gap or screening isn't converged. Each relaxed cell was searched for lower electronic states. A strained one starts from the unstrained structure and magnetic order, so another form may come lower under strain. Dipoles come from the stress less the perfect supercell's, averaged over the defect's own symmetry. Charged formation energies have Kumagai and Oba's correction, with r²SCAN's static permittivity and its slope in the strain. Their dipoles take the band edge's own slope, in place of the program's estimated offset.", "known_error": "Against measurements, and as a share of their mean size, HSE06 missed the volumes of 12 dopants in Si, Ge, GaAs and diamond by 20% on average, the pressure shifts of 16 levels in Si, Ge, GaAs and InP by 19%, and the traceless dipoles of 6 defects in Si and diamond by 26%, with every clear sign right. Most of those levels' shifts are largely the band's own. No other host was checked, and so no oxide or nitride.", "definitions": "Strain and stress are positive in tension. The conventional cell's a lies along x and its b in the plane of x and y, and tensors are listed as xx, yy, zz, yz, xz and xy. The elastic dipole is minus the formation energy's slope in the strain, with the atoms' chemical potentials fixed. The relaxation volume is that energy's slope in the pressure, where 1 Å³ is 6.24 meV/GPa. It's the crystal's change of volume at a fixed number of sites. An atom's listed neighbours are only its nearest, and may leave out bonds that are over about a tenth longer. A charged defect's values depend on where its electrons go, and have the Fermi level tied to the valence band's top unless they name the conduction band. Where a strain splits either edge, dipoles and slopes take its mean, while the series takes the highest valence state and the lowest conduction one. Under biaxial strain the crystal is a film on the named plane with a free face, and under uniaxial stress a bar along the named direction with free sides, both by linear elasticity. The values hold only for the printed form and its copies under the host's symmetry. Any form on an unlike site or along an unlike bond wasn't strained, though it can lie close in energy and have slopes of the other sign.", "notes": [], "host_crystal": {"space_group": "C2/m", "a_b_c_Å": {"HSE06": [12.279, 3.042, 5.808], "DD-r²SCAN": [12.163, 3.017, 5.77], "r²SCAN": [12.256, 3.04, 5.809]}, "β_in_HSE06_degrees": 103.8, "volume_per_atom_Å3": {"HSE06": 10.53, "DD-r²SCAN": 10.28, "r²SCAN": 10.51}, "bulk_modulus_GPa": {"HSE06": 181, "DD-r²SCAN": 197, "r²SCAN": 181}, "elastic_constants_in_HSE06_GPa": {"C11": 246, "C12": 127, "C13": 135, "C15": -19, "C22": 357, "C23": 81, "C25": 14, "C33": 358, "C35": 8, "C44": 52, "C46": 18, "C55": 76, "C66": 99}, "band_gap_eV": {"HSE06": 4.19, "DD-r²SCAN": 5.74, "r²SCAN": 3.02}, "gap_under_pressure_meV_per_GPa": {"HSE06": 46.3, "DD-r²SCAN": 44.7, "r²SCAN": 45.0, "G₀W₀": 53.8}, "dipole_to_add_per_unit_charge_for_the_conduction_band_in_HSE06_eV": [8.4, 7.8, 9.0, 0.0, -0.6, 0.0]}, "states": [{"charge": 1, "net_spin_μB": 0, "structure_in_HSE06": {"point_group_within_0.1_Å": "m", "in_words": "One Cl has 3 Ga at 2.28 to 2.40 Å, and lies 0.37 Å from a site of O, which in the perfect crystal has 3 neighbours at a mean 1.91 Å. The host's other largest moves are Ga by 0.54 Å.", "nearest_atoms_Å": ["Cl 0.00 0.00 0.00", "Ga -0.96 0.00 -2.06", "Ga -0.71 1.68 1.55", "Ga -0.70 -1.68 1.56"]}, "Bader_charges_and_volumes_in_HSE06": "Cl -0.64 e and 19.3 Å³; the perfect host's Ga +2.01 e and 7.7 Å³; the perfect host's O -1.34 e and 12.4 Å³", "elastic_dipole_eV": {"HSE06": [8.4, 10.9, 14.9, 0.0, 0.5, 0.0], "DD-r²SCAN": [9.2, 12.0, 15.8, 0.0, 0.6, 0.0], "r²SCAN": [8.5, 11.0, 14.8, 0.0, 0.4, 0.0]}, "relaxation_volume_Å3": {"HSE06": 9.7, "DD-r²SCAN": 9.6, "r²SCAN": 9.7}, "relaxation_volume_with_the_Fermi_level_at_the_conduction_band_Å3": {"HSE06": 17.1, "DD-r²SCAN": 16.7, "r²SCAN": 16.9}, "slopes_of_the_formation_energy": {"meV_per_%_of_biaxial_strain": {"(0 0 1)": {"HSE06": -104, "DD-r²SCAN": -113, "r²SCAN": -102}}, "meV_per_%_of_strain_under_uniaxial_stress": {"[1 0 0]": {"HSE06": -6, "DD-r²SCAN": -8, "r²SCAN": -5}}}}], "agreement_of_the_methods": "Each of the defect's volumes and slopes has 3 methods. Of the 4 that aren't close to zero, they agree on every sign, and their range is a median 6% of the largest size.", "series_in_HSE06": {"hydrostatic_pressure": {"volume_change_%": [-1.5, 0.0, 1.5], "pressure_GPa": [2.8, 0.0, -2.63], "band_gap_eV": [4.316, 4.19, 4.065], "charge_+1": {"change_in_formation_energy_meV": [166, 0, -162], "the_same_at_the_conduction_band_meV": [292, 0, -287], "mean_distance_from_Cl_to_its_3_nearest_Ga_Å": [2.343, 2.354, 2.365]}}, "biaxial_strain_on_(0 0 1)": {"strain_%": [-2.0, -1.0, 0.0, 1.0, 2.0], "stress_GPa": [-7.17, -3.62, 0.0, 3.62, 7.17], "volume_change_per_unit_strain": 1.39, "band_gap_eV": [4.386, 4.293, 4.19, 4.038, 3.861], "rise_of_the_valence_top_beyond_its_mean_slope_meV": [-2, -1, 0, 41, 98], "charge_+1": {"change_in_formation_energy_meV": [224, 107, 0, -58, -94], "the_same_at_the_conduction_band_meV": [420, 210, 0, -211, -423], "mean_distance_from_Cl_to_its_3_nearest_Ga_Å": [2.349, 2.351, 2.354, 2.358, 2.362]}}, "uniaxial_stress_along_[1 0 0]": {"strain_%": [-1.0, 0.0, 1.0], "stress_GPa": [-1.6, 0.0, 1.59], "volume_change_per_unit_strain": 0.39, "band_gap_eV": [4.221, 4.19, 4.157], "charge_+1": {"change_in_formation_energy_meV": [5, 0, -4], "the_same_at_the_conduction_band_meV": [36, 0, -37], "mean_distance_from_Cl_to_its_3_nearest_Ga_Å": [2.356, 2.354, 2.353]}}}, "run_times": ["HSE06 relaxation and search for lower states of the perfect supercell, in the DFT code (170 atoms): 29 s on one H200.", "HSE06 relaxation and search for lower states, in the DFT code (170 atoms): 35 s on one H200.", "HSE06 relaxations and searches for lower states under strain of the perfect supercell, in the DFT code, 2 runs (170 atoms): 53 to 57 s each on one H200.", "HSE06 relaxations and searches for lower states under strain of the perfect supercell, in the DFT code (170 atoms): 91 s on one H100.", "HSE06 relaxations and searches for lower states under strain, in the DFT code (170 atoms): 190 s on one H200.", "DD-r²SCAN relaxation and search for lower states of the perfect supercell, in the DFT code (170 atoms): 42 s on one H200.", "DD-r²SCAN relaxation and search for lower states, in the DFT code (170 atoms): 44 s on one H200.", "r²SCAN relaxation and search for lower states of the perfect supercell, in the DFT code (170 atoms): 139 s on 8 vCPUs (AMD EPYC).", "r²SCAN relaxation and search for lower states, in the DFT code (170 atoms): 141 s on 8 vCPUs (AMD EPYC)."]}